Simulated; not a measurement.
{"interface": "coincidence interface of Ru(0001) with N-terminated wurtzite AlN(000-1)", "series": ["Clean interfaces of Ru(0001) with liners and caps", "Clean interfaces of conductors with N-terminated wurtzite AlN(000-1)"], "method": "Plane-wave PAW r²SCAN in our DFT code, at 0 K, with a smooth cutoff centred on 510 eV. The cell is a superlattice of 156 atoms and 76 Å², with no vacuum. The wire, Ru, has its own lattice, and its partner is strained to fit. The atoms and the period were relaxed with 3×3 k-points in the plane and 0.25 eV of Gaussian smearing. The works are from single points with 5×5 k-points and 0.2 eV, extrapolated to no smearing, each with a search for lower electronic states, magnetic ones included. The superlattice's k-points are staggered along z on purpose, for which our DFT code can warn of an asymmetric mesh. A parted cell has 13 Å of vacuum and a dipole correction, and was shaken and relaxed, with the atoms at the superlattice's second interface held. No reconstruction of a bare face was searched for. r²SCAN+rVV10, PBEsol and RPBE are single points on those structures, scaled to their own volumes of Ru.", "search": "The learned potentials PET-MAD-XS and PET-MAD proposed forms of a slab, in two independent searches. They made 44 relaxations and 96 short anneals, over translations of one crystal and over the number of Ru atoms at the interface. DFT's low forms then had 8 anneals of 20 ps on another learned potential. The orientation and the partner's termination were chosen, and not searched. The interface was kept sharp, so mixing and reaction weren't tried. r²SCAN relaxed 9 of the forms. The lowest (on the finer mesh, where several were close), or a more symmetric one within 0.03 eV of it, was closed into the superlattice, whose second interface is as cut. That was relaxed again when shaken, and with the potential's likeliest vacancies and extra Ru atoms. Nothing there was over 0.05 eV lower.", "known_errors": "On the same structures of nine interfaces with small repeats and no magnetic metal, two of them with compound wires, VASP's r²SCAN (with rVV10 for one), on other k-points, gave works of separation within 0.05 J/m², and within 1.4%, of our DFT code's. In 12 interfaces with elemental wires that were drawn at random, and in five on SiO2, further anneals of twice the length, from another seed, found no form over 0.05 eV lower. No conductor's thickness was tested. A real liner is often amorphous, off its formula, oxidised or mixed with the wire, and a small cell has no widely spaced misfit dislocations.", "lab_check": "This sort missed its lab check, of works of adhesion. Differences between pairs were off by 1.35 J/m², or 143% of their measured size. Ours was the weakest of the one to three interfaces that we calculated for a pair. Those are at 0 K, and their bare faces can be far more reactive than real ones, while most measurements were made hot.", "doubts": ["Some of these results are doubtful; see the notes after them."], "works": {"about": "The work of adhesion parts the two materials, and leaves a perfect face of Ru. It's also the work of separation. The last work parts the wire itself, and leaves its 12 nearest atoms in the cell on the partner, in the nearest minimum.", "work_of_adhesion_J_m2": {"r²SCAN": 3.52, "r²SCAN+rVV10": 4.11, "PBEsol": 3.98, "RPBE": 2.86}, "work_of_parting_within_the_wire_J_m2": {"r²SCAN": 5.36, "r²SCAN+rVV10": 6.14, "PBEsol": 6.0, "RPBE": 4.6}, "with_a_thicker_partner": {"about": "The change in r²SCAN's work of adhesion, on the relaxations' mesh, when the partner's middle is repeated and both cells are relaxed again.", "changes": [{"partner_thickness_A": 20.2, "J_m2": 0.02, "percent": 0.6}]}, "weaker_cut_by_the_works_of_separation_and_of_parting": {"between the materials": ["r²SCAN", "r²SCAN+rVV10", "PBEsol", "RPBE"]}}, "r²SCAN": {"surface_cells_of_wire_and_partner": [4, 3], "angle_between_their_shortest_lattice_vectors_deg": 30.0, "wire_strain_percent": 0, "partner_principal_strains_percent": [0.5, 0.5], "wire_thickness_A": 15.0, "partner_thickness_A": 10.3, "wire_atoms_in_a_full_layer": 12, "wire_atoms_added_at_the_interface": 0, "wires_outer_layers": [{"atoms": 12, "spacing_from_the_partners_first_layer_A": 2.09}], "pairs_across_the_interface": {"Ru-Al": {"shortest_A": 2.83, "within_3.2_A": {"pairs_per_nm2": 11.8, "mean_A": 2.83}}, "Ru-N": {"shortest_A": 2.2, "within_2.6_A": {"pairs_per_nm2": 11.8, "mean_A": 2.2}}}, "layers": {"the wire's first layer": {"Ru": {"atoms": 12, "bader_charge_e": 0.15, "range_of_heights_A": 0.06}}, "the partner's first layer": {"N": {"atoms": 9, "bader_charge_e": -2.17, "range_of_heights_A": 0.0}}, "the wire's middle": {"Ru": {"atoms": 12, "bader_charge_e": -0.01}}, "the partner's middle": {"Al": {"atoms": 18, "bader_charge_e": 2.5}, "N": {"atoms": 18, "bader_charge_e": -2.49}}}, "work_functions_of_the_bare_faces_eV": {"wire": 5.0}, "sum_of_the_sizes_of_the_atoms_moments_muB": {"joined": 0.0, "parted between the materials": 5.9, "parted within the wire": 7.4}, "with_more_or_fewer_of_the_wires_atoms": {"about": "These are on the relaxations' mesh, with atoms taken from or given to bulk Ru. The search's slabs have only about 8 Å of the wire, with a free face, and could slide and rebuild. The defects began in the wire's first two layers, and were relaxed with the period and the second interface held, so the two can differ.", "lowest_formation_energy_found_in_the_superlattice_eV": {"vacancy": 1.07, "extra atom": 5.45}, "lowest_slab_found_by_atoms_added_eV": {"-3": 1.64, "-2": 1.32, "-1": 0.8, "0": 0.0, "+1": 4.68}}}, "structure": {"about": "The superlattice's repeat, relaxed in r²SCAN, in Å. The interface is at z = 12.65, with the wire below it, and x is the wire's [2-1-10].", "cell": [[5.409, 0.0, 0.0], [-2.704, 4.684, 0.0], [0.0, 0.0, 25.293]], "atoms": ["Ru -2.261 3.928 1.016", "Ru 0.450 3.887 1.016", "Ru 1.834 1.571 1.016", "Ru -0.894 1.567 1.020", "Ru 0.464 0.793 3.134", "Ru -0.902 3.131 3.134", "Ru 3.165 0.778 3.134", "Ru 1.810 3.129 3.136", "Ru -0.894 1.567 5.276", "Ru -2.246 3.911 5.280", "Ru 0.457 3.909 5.280", "Ru 1.812 1.566 5.280", "Ru 0.451 0.781 7.429", "Ru -0.886 3.125 7.429", "Ru 3.162 0.796 7.429", "Ru 1.810 3.129 7.431", "Ru -2.221 3.889 9.551", "Ru 0.463 3.941 9.551", "Ru 1.780 1.556 9.551", "Ru -0.894 1.567 9.571", "Ru 1.810 3.129 11.562", "Ru 0.381 0.657 11.617", "Ru -0.743 3.126 11.617", "Ru 3.089 0.918 11.617", "N 2.725 1.554 13.689", "N 0.012 0.024 13.689", "N -0.010 3.124 13.689", "Al 3.615 0.000 14.240", "Al -1.801 3.130 14.240", "Al 0.913 1.572 14.240", "N 3.615 0.001 16.147", "N -1.801 3.130 16.147", "N 0.912 1.572 16.147", "Al 2.713 1.566 16.725", "Al 0.008 0.008 16.725", "Al 0.005 3.128 16.725", "N 2.712 1.568 18.628", "N 0.007 0.005 18.628", "N 0.008 3.129 18.628", "Al 3.612 0.008 19.208", "Al -1.793 3.129 19.208", "Al 0.908 1.565 19.208", "N 3.609 0.012 21.113", "N -1.788 3.129 21.113", "N 0.906 1.561 21.113", "Al 2.702 1.585 21.735", "Al 2.701 4.673 21.735", "Al 0.028 3.128 21.735", "Ru 1.810 3.129 24.205", "Ru 0.454 0.797 24.233", "Ru -0.901 3.120 24.233", "Ru 3.173 0.785 24.233"]}, "notes_on_the_results": {"doubts": ["For the cell that is parted in the wire our DFT code warned of lost_moment (in PBEsol and RPBE) and unconfirmed_state (in r²SCAN)."]}, "run_times": ["search for the interface's forms with the learned potentials PET-MAD-XS and PET-MAD, 2 runs (120 atoms): 510 to 724 s each on 16 vCPUs (Intel Xeon).", "r²SCAN relaxation of a bulk crystal, in our DFT code, 2 runs (2 to 4 atoms): 11 to 13 s each on 8 vCPUs (AMD EPYC).", "r²SCAN relaxation, in our DFT code, 6 runs (117 to 121 atoms): 37 to 247 s each on 16 vCPUs (AMD EPYC).", "anneals by molecular dynamics, and relaxations with a learned potential, and not DFT, 2 runs (119 to 120 atoms): 375 to 378 s each on one shared H100.", "r²SCAN relaxation, in our DFT code, 15 runs (119 to 157 atoms): 11 to 54 s each on one H200.", "r²SCAN single point, in our DFT code, 7 runs (120 to 156 atoms): 8 to 226 s each on one H200.", "search for the second interface's translation with the learned potential PET-MAD (156 atoms): 49 s on 8 vCPUs (AMD EPYC).", "search for vacancies and extra atoms with the learned potential PET-MAD (156 atoms): 168 s on 16 vCPUs (AMD EPYC).", "r²SCAN+rVV10 relaxation of a bulk crystal, in our DFT code (2 atoms): 11 s on 8 vCPUs (AMD EPYC).", "r²SCAN+rVV10 single point, in our DFT code, 3 runs (156 atoms): 59 to 131 s each on one H200.", "PBEsol relaxation of a bulk crystal, in our DFT code (2 atoms): 10 s on 8 vCPUs (AMD EPYC).", "PBEsol single point, in our DFT code, 2 runs (156 atoms): 29 to 95 s each on one H200.", "RPBE relaxation of a bulk crystal, in our DFT code (2 atoms): 13 s on 8 vCPUs (AMD EPYC).", "RPBE single point, in our DFT code, 3 runs (156 atoms): 34 to 113 s each on one H200.", "PBEsol single point, in our DFT code (156 atoms): 48 s on one H100.", "r²SCAN relaxation, in our DFT code, 4 runs (156 to 228 atoms): 47 to 483 s each on 32 vCPUs (AMD EPYC, Intel Xeon)."]}